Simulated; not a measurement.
{"series": "Adsorption of SiH3(NMe2) on the hydroxylated (100) faces of Si and Ge", "what_changes": "the share of Ge", "about": "These values are gathered from the members' own records, and the series may have further members that aren't given here. A pair of members is compared in the methods that have both. The methods disagree on it if two put it in opposite orders, each by more than any stated margin, and it's otherwise too close to tell if one is within that margin. Signs are counted likewise. A percentage is null where the mean size is within the margin. Agreement between methods doesn't show that they're right.", "quantities": [{"quantity": "adsorption energy, in eV", "methods_and_checks": ["Plane-wave PAW DFT, with one adsorbate in a periodic slab's cell. A learned potential proposed the poses, r²SCAN+rVV10 relaxed the best, and the other functionals took its lowest structure, which they relaxed again on metals and left as it was elsewhere, so another form may be lower in them. Each value is for the lowest structure found in which the adsorbate stays whole, counted from the clean slab and the free adsorbate, and is negative for binding. A member that reacted in every start, or in effect in its lowest structure, is missing. Reactions weren't searched for and no barrier was calculated, so a member with no remark on a lower product may be only metastable too. Members can also differ in their cell, as each one's coverage shows, and unlike surfaces in their slab's thickness and in how fully they're ended."], "members": [{"member": "Si(100)-(2×1), with one OH and one H on each dimer, and every OH on the same side of the row", "note": "0.8 per nm²; hydrogen-bonded; counted from a metastable form of the clean slab; its class is unchecked against measurements", "r²SCAN+rVV10": -0.62, "rev-vdW-DF2": -0.62, "RPBE-D3": -0.55, "HSE06-D3": -0.67, "ωB97M-V": -0.64}, {"member": "Si₀.₅Ge₀.₅(100), with OH on each dimer's Si and H on its Ge, on alternate sides of the row", "note": "0.8 per nm²; hydrogen-bonded; its class is unchecked against measurements", "r²SCAN+rVV10": -0.69, "rev-vdW-DF2": -0.67, "RPBE-D3": -0.62, "HSE06-D3": -0.75, "ωB97M-V": -0.69}, {"member": "Ge(100)-(2×1), with one OH and one H on each dimer, and every OH on the same side of the row", "note": "0.8 per nm²; hydrogen-bonded; the search also met a lower product of a reaction, at -0.96 eV in r²SCAN+rVV10; its class is unchecked against measurements", "r²SCAN+rVV10": -0.65, "rev-vdW-DF2": -0.63, "RPBE-D3": -0.52, "HSE06-D3": -0.65, "ωB97M-V": -0.62}], "agreement": {"margin": 0.05, "all methods": {"on_each_member's_sign": {"agree": 3, "disagree": 0}, "on_each_pair's_order": {"agree": 0, "disagree": 0, "too_close_to_tell": 3}}, "rev-vdW-DF2 against r²SCAN+rVV10": {"on_each_member's_sign": {"agree": 3, "disagree": 0}, "on_each_pair's_order": {"agree": 0, "disagree": 0, "too_close_to_tell": 3}, "mean_difference": 0.0133, "mean_absolute_difference_as_percent_of_the_mean_size": 2.0, "mean_absolute_difference_in_changes_between_members_as_percent_of_their_mean_size": null}, "RPBE-D3 against r²SCAN+rVV10": {"on_each_member's_sign": {"agree": 3, "disagree": 0}, "on_each_pair's_order": {"agree": 1, "disagree": 0, "too_close_to_tell": 2}, "mean_difference": 0.09, "mean_absolute_difference_as_percent_of_the_mean_size": 13.8, "mean_absolute_difference_in_changes_between_members_as_percent_of_their_mean_size": null}, "HSE06-D3 against r²SCAN+rVV10": {"on_each_member's_sign": {"agree": 3, "disagree": 0}, "on_each_pair's_order": {"agree": 1, "disagree": 0, "too_close_to_tell": 2}, "mean_difference": -0.0367, "mean_absolute_difference_as_percent_of_the_mean_size": 5.6, "mean_absolute_difference_in_changes_between_members_as_percent_of_their_mean_size": null}, "ωB97M-V against r²SCAN+rVV10": {"on_each_member's_sign": {"agree": 3, "disagree": 0}, "on_each_pair's_order": {"agree": 0, "disagree": 0, "too_close_to_tell": 3}, "mean_difference": 0.00333, "mean_absolute_difference_as_percent_of_the_mean_size": 2.6, "mean_absolute_difference_in_changes_between_members_as_percent_of_their_mean_size": null}}}]}